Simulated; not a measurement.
{"material": "Fd-3m LuIr₂(100) on P2₁2₁2₁ As₂O₅(100)", "family": "metals on semiconductors and insulators", "design": {"substrate": "As2O5", "film": "LuIr2", "fit": 1}, "method": "One abrupt interface between two stoichiometric slabs in vacuum, at 0 K, with the film strained to the substrate. Indices are on the axes of each space group's standard setting. Each crystal was relaxed beforehand in r²SCAN+rVV10 in VASP. The learned potential PET-MAD ranked its faces and endings, and with D3 chose the arrangement, and but for magnetic metals and some other magnets set the film's thinning and inner displacements and each slab's far face, which DFT holds as they are. r²SCAN+rVV10 in our DFT code (PAW, 480 eV, dipole correction) relaxed up to 6 Å on each side of the interface, and the same atoms of each slab alone, for up to three pairs of endings. The values are those of the pair with the highest work of separation less the cost of its two cuts, which is the potential's less what the bare slabs gain in DFT. Band edges are those of the unstrained bulk crystals in HSE06, plus any spin–orbit shift from r²SCAN in VASP, lined up by the atoms' potentials in each slab's middle, and followed to the interface along any field there.", "check_against_measurements": {"summary": "The barriers were compared with published measurements on 249 pairs, whatever face was measured and with a pair's two barriers related by its measured gap, and were 0.45 eV off for electrons and 0.53 for holes (root mean square), with the largest misses on wide gaps. Their differences between two substrates under one metal beat predicting none, though for electrons only narrowly without the gaps of over 5 eV, but those between two metals on one substrate didn't: they were 0.44 eV off against 0.38, though 70% of those measured at 0.2 eV or more had the right sign. The works were compared with those of 62 pairs, mostly from liquid drops on ceramics or glass and then raised by 28% (the median by which the solid metals' calculated surface energies exceed their liquids' measured surface tensions), and were 0.76 J/m² too high on average, most of all on nitrides, SiC and diamond, and their differences were worse than predicting none (1.04 against 0.54 J/m²). The dipole is unchecked. Where two metals' barriers were calculated to differ by 0.65 eV or more, the measured difference was typically a third of that, so a ranking of metals is the calculation's, and may not hold in real contacts. The 25 electron barriers that were calculated at 0.6 eV or less, with 1.5 eV or more for holes, were 0.5 eV too low on average. About a fifth of the library was added after this comparison: most of its magnets, ordered alloys and semimetals, every crystal of over 24 atoms, and those with Pr, Nd or a noble gas. Eleven electron barriers with those metals, seven of them Cr's, were then 0.77 eV off, or 0.43 without Cr on BN, which was 2.2 eV too low. Three more were stopped unfinished.", "properties": {"electron barrier": {"bar": "missed, with an error in a change of substrate of 0.63 eV, against a bar of 0.40 and 1.31 for predicting no change", "least_change_taken_as_resolved": "0.65 eV"}, "hole barrier": {"bar": "missed, with an error in a change of substrate of 0.80 eV, against a bar of 0.40 and 1.71 for predicting no change", "least_change_taken_as_resolved": "0.8 eV"}}, "failed": {"a barrier's change between two metals on one substrate": "an error of 0.44 eV, against a bar of 0.40 and 0.38 for predicting no change", "work of separation": "an error in a change of 1.04 J/m², against a bar of 0.45 and 0.54 for predicting no change"}}, "known_limit": "Against measurements of liquid metals on crystals with a gap, this method's works of separation did worse than predicting no change. They are those of ideal, clean faces, and can be many times the measured ones, above all on diamond, SiC and nitrides. Where our DFT code holds a lanthanide's 4f shell in the core, it uses pslibrary's PAW files with an added f projector. That projector was set by agreement with VASP, so a repeat in VASP isn't wholly independent.", "warnings": ["The 4f electrons of Lu are held in the core, as for a trivalent atom, by pslibrary's PAW files with an added f projector that was set by agreement with VASP.", "Only those faces of As₂O₅ that have small cells were tried, so it may have one of lower energy.", "Nothing tests how far the two crystals would react in time, or whether this interface could be grown. Other faces, endings or oxygen contents can give very different values."], "caution": "Some of these results are doubtful; see the notes after them.", "substrate": {"formula": "As2O5", "space_group": "P2_12_12_1", "lattice_lengths_A": [4.635, 8.477, 8.655], "face": "(100)", "cells_in_the_ending": 1, "outer_planes_before_relaxing": "O, O₂ at 0.8 Å, As₂O at 1.2 Å, O at 1.4 Å (the cut goes through a plane of As₂O₃, and leaves it partly filled, with As₂O₂)", "on_the_relaxed_bare_face": "each element's outermost atom lies at a depth of 0.0 Å for O and 1.2 Å for As", "hse06_gap_eV": 3.79, "r2scan_rvv10_gap_without_spin_orbit_coupling_eV": 2.52, "spin_orbit_coupling_included": true, "bare_ionisation_energy_eV": 9.82, "bare_electron_affinity_eV": 6.04}, "film": {"formula": "LuIr2", "space_group": "Fd-3m", "lattice_lengths_A": [7.431, 7.431, 7.431], "face": "(100)", "cells_in_the_ending": 1, "outer_planes_before_relaxing": "Lu, Ir₂ at 0.9 Å, Lu at 1.9 Å, Ir₂ at 2.8 Å", "on_the_relaxed_bare_face": "each element's outermost atom lies at a depth of 0.0 Å for Lu and 0.8 Å for Ir", "note": "The lattice lengths are the unstrained crystal's, and the bare levels the strained film's.", "bare_work_function_eV": 3.44}, "fit": "5 cells of LuIr₂(100) on 2 of As₂O₅(100), with [01-3] along [011], in 146.7 Å² and 329 atoms; the film is strained by +4.2% and +2.0% in the plane and −3.4% along its normal", "values": {"electron_barrier_eV": 0.08, "hole_barrier_eV": 3.71, "work_of_separation_J_per_m2": 3.91, "shortest_distance_across_A": 2.03, "interface_dipole_eV": -2.68}, "standard_errors": {"electron_barrier_eV": 0.2, "hole_barrier_eV": 0.2, "interface_dipole_eV": 0.2}, "definitions": {"electron_barrier_eV": "The substrate's conduction edge less the Fermi level.", "hole_barrier_eV": "The Fermi level less the substrate's valence edge.", "work_of_separation_J_per_m2": "The energy to part the interface into two relaxed slabs, with the film still strained.", "shortest_distance_across_A": "The shortest distance between an atom of the substrate and one of the film.", "interface_dipole_eV": "How far joining raises the film's levels against the substrate's, from where a common vacuum level puts them.", "standard_errors": "Rough allowances for tied endings, a field in a slab, charge in r²SCAN's bands or a semimetal's gap on the k-mesh. They aren't statistical, and leave out the method's own error."}, "search": ["the learned potential PET-MAD, with D3's dispersion, relaxed 120 placings of 9 pairs of endings, and has a work of separation of 3.59 J/m² for this one", "As₂O₅ ends, before relaxing and in one cell of its face, in O, O₂ at 0.8 Å, As₂O at 1.2 Å, O at 1.4 Å (the cut goes through a plane of As₂O₃, and leaves it partly filled, with As₂O₂)", "LuIr₂ ends, before relaxing and in one cell of its face, in Lu, Ir₂ at 0.9 Å, Lu at 1.9 Å, Ir₂ at 2.8 Å"], "other_endings": ["in the same DFT with LuIr₂ ending in Ir, Lu at 0.9 Å, Ir₂ at 1.9 Å, Lu at 2.8 Å (the cut goes through a plane of Ir₂, and leaves it partly filled, with Ir), which ranks 1.32 J/m² behind: electron barrier 0.00 eV, hole barrier 3.79 eV, dipole −1.97 eV and work of separation 2.78 J/m², with a bare work function of 4.06 eV for LuIr₂ and Ir–O nearest across (its joined cell's furthest atom, of O, moved 3.05 Å; less sure, for charge in r²SCAN's own bands, a rearranged joined cell, the start of a reaction or of mixing and an unsettled relaxation)", "in the same DFT with LuIr₂ ending in Ir₂, Lu at 0.9 Å, Ir₂ at 1.9 Å, Lu at 2.8 Å, which ranks 1.66 J/m² behind: electron barrier 0.04 eV, hole barrier 3.75 eV, dipole −1.25 eV and work of separation 2.26 J/m², with a bare work function of 4.82 eV for LuIr₂ and Ir–O nearest across (its joined cell's furthest atom, of O, moved 1.57 Å; less sure, for charge in r²SCAN's own bands, a rearranged joined cell and an unsettled relaxation)"], "bonding": "shortest distance across 2.03 Å (Lu–O, the film's atom first); contacts within 1.17 times their covalent radii and 0.7 Å of both atoms' shortest: Lu–O 14.3 per nm² at 2.03–2.67 Å, Ir–As 2.7 per nm² at 2.25–2.46 Å, Ir–O 0.7 per nm² at 2.29 Å, Lu–As 0.7 per nm² at 2.78 Å", "structure": {"cell_A": [[8.477, 8.655, 0.0], [-8.477, 8.655, 0.0], [0.0, 0.0, 44.8]], "symbols": "O O O As As O O O O As As O O O O O O As As O O O O As As O O O O O O As As O O O O As As O O O O O O As As O O O O As As O O O O O O As As O O O O As As O O O O O O As As O O O O As As O O O O O O As As O O O O As As O O O O O O As As O O O O As As O O O O O O As As O O O O As As O O O O O O As As O O O O As As O O O O O O As As O O O O As As O O O O O O As As O O O O As As O O O O O O As As O O O O As As O O O O O O As As O O O O As As O O O O O O As As O O O O As As O O O O O O As As O O O O As As O O O Ir Ir Lu Ir Ir Lu Ir Ir Lu Ir Ir Lu Ir Ir Lu Ir Ir Lu Ir Ir Lu Ir Ir Lu Ir Ir Lu Ir Ir Lu Ir Ir Lu Ir Ir Lu Ir Ir Lu Ir Ir Lu Ir Ir Lu Ir Ir Lu Ir Ir Lu Ir Ir Lu Ir Ir Lu Ir Ir Lu Ir Ir Lu Ir Ir Lu Ir Ir Lu Ir Ir Lu Ir Ir Lu Ir Ir Lu Ir Ir Lu Ir Ir Lu Ir Ir Lu Ir Ir Lu Ir Ir Lu Ir Ir Lu Ir Ir Lu Ir Ir Lu Ir Ir Lu", "substrate_atoms": 224, "positions_from_the_learned_potential_A": [[-1.02, 10.87, 6.6], [-6.88, 9.89, 7.49], [-4.13, 9.82, 7.54], [-2.92, 13.67, 7.86], [-0.15, 1.66, 7.83], [1.89, 8.5, 7.69], [8.01, 8.76, 8.56], [-4.19, 12.56, 8.46], [-1.6, 13.29, 8.94], [-4.0, 10.85, 8.77], [1.03, 7.98, 9.19], [4.97, 6.49, 8.82], [0.09, 2.74, 9.16], [-2.4, 10.74, 9.43], [2.28, 6.63, 9.44], [-0.15, 15.47, 9.78], [-5.18, 10.81, 10.05], [-1.33, 11.99, 10.15], [3.88, 6.78, 10.07], [-7.05, 9.05, 10.43], [4.11, 8.43, 10.41], [-0.05, 13.03, 11.03], [-2.7, 12.57, 11.2], [-0.28, 14.68, 11.28], [-5.51, 9.56, 11.3], [-0.95, 10.68, 11.38], [4.02, 5.79, 11.42], [-1.89, 15.09, 11.64], [1.92, 2.17, 12.11], [-4.03, 10.09, 12.22], [0.96, 6.45, 12.33], [-2.95, 13.81, 12.44], [0.28, 1.87, 12.5], [2.69, 8.3, 12.58], [0.04, 0.21, 12.78], [-4.2, 12.78, 13.26], [-1.56, 13.35, 13.47], [-3.96, 11.11, 13.56], [1.29, 7.8, 13.59], [5.16, 6.54, 13.65], [0.18, 2.88, 13.83], [-2.33, 10.83, 13.98], [2.33, 6.5, 14.38], [-0.18, 15.86, 14.53], [-5.16, 10.87, 14.71], [-1.29, 12.13, 14.77], [3.96, 6.78, 14.8], [-6.92, 9.02, 14.89], [4.2, 8.45, 15.1], [-0.04, 13.19, 15.58], [-2.68, 12.61, 15.79], [-0.28, 14.85, 15.88], [-5.53, 9.51, 15.91], [-0.92, 10.77, 15.97], [4.06, 5.78, 16.15], [-1.91, 15.13, 16.3], [1.91, 2.15, 16.7], [-4.06, 10.1, 16.85], [0.92, 6.44, 17.03], [-2.95, 13.84, 17.09], [0.28, 1.87, 17.12], [2.68, 8.29, 17.21], [0.04, 0.21, 17.42], [-4.2, 12.78, 17.9], [-1.56, 13.35, 18.11], [-3.96, 11.11, 18.2], [1.29, 7.8, 18.23], [5.16, 6.54, 18.28], [0.18, 2.88, 18.47], [-2.33, 10.83, 18.62], [2.33, 6.5, 19.01], [-0.18, 15.86, 19.16], [-5.16, 10.87, 19.35], [-1.29, 12.13, 19.41], [3.96, 6.78, 19.43], [-6.92, 9.02, 19.52], [4.2, 8.45, 19.73], [-0.03, 13.18, 20.24], [-2.74, 12.59, 20.39], [-0.21, 14.85, 20.52], [-5.53, 9.47, 20.51], [-0.96, 10.8, 20.73], [4.06, 5.81, 20.81], [-1.87, 15.1, 20.87], [1.9, 2.07, 21.34], [-4.11, 10.13, 21.58], [0.8, 6.4, 21.83], [-2.92, 13.85, 21.6], [0.28, 1.66, 21.63], [2.68, 8.19, 21.77], [8.44, 8.7, 21.95], [-4.13, 12.86, 22.58], [-1.52, 13.21, 22.58], [-4.13, 11.19, 22.88], [1.35, 7.81, 22.86], [5.33, 6.52, 22.88], [0.22, 2.58, 23.09], [-2.56, 10.82, 23.63], [2.44, 6.55, 23.74], [-0.04, 15.73, 24.07], [-4.99, 10.99, 24.27], [-1.35, 12.2, 23.97], [4.13, 6.73, 24.01], [-6.81, 9.07, 23.98], [4.45, 8.39, 24.35], [1.05, 13.02, 25.04], [-1.48, 10.22, 26.35], [0.62, 14.64, 25.24], [1.11, 1.82, 25.81], [4.39, 5.77, 25.35], [-1.05, 14.55, 25.94], [0.86, 5.93, 26.49], [-1.02, 2.21, 6.6], [1.59, 9.89, 7.49], [4.35, 9.82, 7.54], [-2.92, 5.02, 7.86], [-0.15, 10.32, 7.83], [-6.59, 8.5, 7.69], [-0.46, 8.76, 8.56], [4.28, 12.56, 8.46], [-1.6, 4.63, 8.94], [4.47, 10.85, 8.77], [-7.45, 7.98, 9.19], [-3.51, 6.49, 8.82], [0.09, 11.39, 9.16], [6.08, 10.74, 9.43], [-6.2, 6.63, 9.44], [-0.15, 6.82, 9.78], [3.3, 10.81, 10.05], [-1.33, 3.34, 10.15], [-4.6, 6.78, 10.07], [1.43, 9.05, 10.43], [-4.37, 8.43, 10.41], [-0.05, 4.38, 11.03], [-2.7, 3.91, 11.2], [-0.28, 6.02, 11.28], [2.97, 9.56, 11.3], [-0.95, 2.02, 11.38], [-4.46, 5.79, 11.42], [-1.89, 6.43, 11.64], [1.92, 10.83, 12.11], [4.45, 10.09, 12.22], [0.96, 15.1, 12.33], [-2.95, 5.15, 12.44], [0.28, 10.52, 12.5], [-5.79, 8.3, 12.58], [0.04, 8.86, 12.78], [4.28, 12.78, 13.26], [-1.56, 4.7, 13.47], [4.52, 11.11, 13.56], [-7.19, 7.8, 13.59], [-3.31, 6.54, 13.65], [0.18, 11.54, 13.83], [6.15, 10.83, 13.98], [-6.15, 6.5, 14.38], [-0.18, 7.21, 14.53], [3.31, 10.87, 14.71], [-1.29, 3.48, 14.77], [-4.52, 6.78, 14.8], [1.56, 9.02, 14.89], [-4.28, 8.45, 15.1], [-0.04, 4.53, 15.58], [-2.68, 3.96, 15.79], [-0.28, 6.2, 15.88], [2.95, 9.51, 15.91], [-0.92, 2.11, 15.97], [-4.42, 5.78, 16.15], [-1.91, 6.48, 16.3], [1.91, 10.81, 16.7], [4.42, 10.1, 16.85], [0.92, 15.09, 17.03], [-2.95, 5.18, 17.09], [0.28, 10.53, 17.12], [-5.79, 8.29, 17.21], [0.04, 8.86, 17.42], [4.28, 12.78, 17.9], [-1.56, 4.7, 18.11], [4.52, 11.11, 18.2], [-7.19, 7.8, 18.23], [-3.31, 6.54, 18.28], [0.18, 11.54, 18.47], [6.15, 10.83, 18.62], [-6.15, 6.5, 19.01], [-0.18, 7.21, 19.16], [3.31, 10.87, 19.35], [-1.29, 3.48, 19.41], [-4.52, 6.78, 19.43], [1.56, 9.02, 19.52], [-4.28, 8.45, 19.73], [-0.08, 4.56, 20.28], [-2.66, 3.95, 20.51], [-0.3, 6.23, 20.53], [2.93, 9.5, 20.5], [-0.94, 2.07, 20.58], [-4.45, 5.77, 20.79], [-1.93, 6.52, 20.96], [1.9, 10.78, 21.42], [4.34, 10.07, 21.57], [0.88, 15.0, 21.8], [-3.01, 5.24, 21.7], [0.27, 10.5, 21.81], [-5.78, 8.18, 21.75], [0.05, 8.83, 22.11], [4.27, 12.78, 22.58], [-1.61, 4.82, 22.84], [4.58, 11.13, 22.83], [-7.13, 7.83, 22.89], [-3.41, 6.57, 22.96], [0.07, 11.26, 23.34], [6.24, 10.86, 23.01], [-6.11, 6.49, 23.86], [0.01, 7.37, 24.13], [3.79, 10.92, 24.35], [-1.11, 3.45, 23.72], [-4.44, 6.6, 24.31], [1.79, 9.14, 24.09], [-4.07, 8.04, 25.1], [0.3, 4.52, 24.38], [-1.71, 3.15, 25.26], [-0.14, 5.99, 25.07], [3.15, 9.4, 25.17], [-4.31, 5.27, 25.31], [-1.68, 6.04, 25.76], [1.14, 15.86, 26.44], [-2.77, 9.6, 38.2], [-5.55, 8.68, 38.18], [-2.47, 12.6, 37.54], [-4.58, 10.48, 36.61], [-3.73, 7.8, 36.62], [-1.63, 10.0, 35.72], [2.19, 2.64, 34.82], [-3.72, 12.19, 34.82], [-4.16, 9.13, 33.92], [-1.19, 8.7, 33.01], [-2.04, 11.3, 33.01], [-5.01, 11.74, 32.12], [-2.91, 9.54, 31.3], [-5.47, 8.7, 31.16], [-2.4, 12.54, 30.4], [-4.51, 10.44, 29.47], [-3.63, 7.82, 29.47], [-1.66, 9.86, 28.45], [2.46, 2.53, 27.54], [-3.49, 12.23, 27.86], [-3.61, 10.01, 25.66], [0.62, 16.52, 38.2], [6.32, 6.95, 38.18], [0.92, 2.21, 37.54], [7.29, 8.75, 36.61], [-0.34, 14.72, 36.62], [-6.71, 8.27, 35.72], [5.58, 9.56, 34.82], [-0.33, 1.8, 34.82], [-0.77, 16.06, 33.92], [-6.28, 6.97, 33.01], [-7.13, 9.57, 33.01], [6.86, 10.01, 32.12], [0.53, 16.53, 31.14], [6.44, 7.03, 31.27], [1.0, 2.17, 30.27], [7.24, 8.63, 29.36], [-0.35, 14.69, 29.54], [-6.49, 8.29, 28.26], [5.39, 9.53, 27.76], [-0.24, 1.78, 27.77], [7.5, 8.08, 26.42], [-1.07, 4.41, 38.2], [4.62, 12.14, 38.18], [-0.78, 7.41, 37.54], [-2.89, 5.29, 36.61], [-2.03, 2.6, 36.62], [0.07, 4.81, 35.72], [-4.6, 6.1, 34.82], [-2.03, 6.99, 34.82], [-2.47, 3.94, 33.92], [0.51, 3.51, 33.01], [-0.35, 6.11, 33.01], [-3.31, 6.54, 32.12], [-1.17, 4.31, 31.23], [4.75, 12.15, 31.25], [-0.76, 7.38, 30.34], [-2.86, 5.19, 29.47], [-2.11, 2.7, 29.3], [0.08, 4.79, 28.56], [-4.72, 6.02, 27.92], [-2.01, 6.92, 27.76], [-2.85, 4.34, 26.52], [2.32, 11.33, 38.2], [-0.46, 10.41, 38.18], [2.61, 14.33, 37.54], [0.5, 12.21, 36.61], [1.36, 9.53, 36.62], [3.46, 11.73, 35.72], [-1.21, 13.02, 34.82], [1.36, 13.92, 34.82], [0.92, 10.86, 33.92], [3.9, 10.44, 33.01], [3.04, 13.03, 33.01], [0.08, 13.47, 32.12], [2.15, 11.31, 31.2], [-0.32, 10.44, 31.29], [2.6, 14.4, 30.39], [0.28, 12.01, 29.27], [1.18, 9.53, 29.36], [3.23, 11.73, 28.67], [-1.32, 13.32, 27.56], [1.42, 13.8, 27.89], [0.41, 11.25, 26.36], [4.02, 6.14, 38.2], [1.23, 5.22, 38.18], [4.31, 9.14, 37.54], [2.2, 7.02, 36.61], [3.05, 4.33, 36.62], [5.15, 6.54, 35.72], [0.49, 7.83, 34.82], [3.06, 8.72, 34.82], [2.62, 5.67, 33.92], [-2.89, 13.9, 33.01], [4.74, 7.84, 33.01], [1.77, 8.27, 32.12], [3.87, 6.11, 31.26], [1.34, 5.31, 31.14], [4.29, 9.16, 30.34], [2.46, 7.06, 29.27], [3.06, 4.34, 29.43], [5.23, 6.6, 28.68], [0.45, 7.71, 27.82], [2.93, 9.01, 27.46], [2.89, 5.19, 26.71]], "relaxed_positions_A": [[-1.02, 10.87, 6.6], [-6.88, 9.89, 7.49], [-4.13, 9.82, 7.54], [-2.92, 13.67, 7.86], [-0.15, 1.66, 7.83], [1.89, 8.5, 7.69], [8.01, 8.76, 8.56], [-4.19, 12.56, 8.46], [-1.6, 13.29, 8.94], [-4.0, 10.85, 8.77], [1.03, 7.98, 9.19], [4.97, 6.49, 8.82], [0.09, 2.74, 9.16], [-2.4, 10.74, 9.43], [2.28, 6.63, 9.44], [-0.15, 15.47, 9.78], [-5.18, 10.81, 10.05], [-1.33, 11.99, 10.15], [3.88, 6.78, 10.07], [-7.05, 9.05, 10.43], [4.11, 8.43, 10.41], [-0.05, 13.03, 11.03], [-2.7, 12.57, 11.2], [-0.28, 14.68, 11.28], [-5.51, 9.56, 11.3], [-0.95, 10.68, 11.38], [4.02, 5.79, 11.42], [-1.89, 15.09, 11.64], [1.92, 2.17, 12.11], [-4.03, 10.09, 12.22], [0.96, 6.45, 12.33], [-2.95, 13.81, 12.44], [0.28, 1.87, 12.5], [2.69, 8.3, 12.58], [0.04, 0.21, 12.78], [-4.2, 12.78, 13.26], [-1.56, 13.35, 13.47], [-3.96, 11.11, 13.56], [1.29, 7.8, 13.59], [5.16, 6.54, 13.65], [0.18, 2.88, 13.83], [-2.33, 10.83, 13.98], [2.33, 6.5, 14.38], [-0.18, 15.86, 14.53], [-5.16, 10.87, 14.71], [-1.29, 12.13, 14.77], [3.96, 6.78, 14.8], [-6.92, 9.02, 14.89], [4.2, 8.45, 15.1], [-0.04, 13.19, 15.58], [-2.68, 12.61, 15.79], [-0.28, 14.85, 15.88], [-5.53, 9.51, 15.91], [-0.92, 10.77, 15.97], [4.06, 5.78, 16.15], [-1.91, 15.13, 16.3], [1.91, 2.15, 16.7], [-4.06, 10.1, 16.85], [0.92, 6.44, 17.03], [-2.95, 13.84, 17.09], [0.28, 1.87, 17.12], [2.68, 8.29, 17.21], [0.04, 0.21, 17.42], [-4.2, 12.78, 17.9], [-1.56, 13.35, 18.11], [-3.96, 11.11, 18.2], [1.29, 7.8, 18.23], [5.16, 6.54, 18.28], [0.18, 2.88, 18.47], [-2.33, 10.83, 18.62], [2.33, 6.5, 19.01], [-0.18, 15.86, 19.16], [-5.16, 10.87, 19.35], [-1.29, 12.13, 19.41], [3.96, 6.78, 19.43], [-6.92, 9.02, 19.52], [4.2, 8.45, 19.73], [-0.03, 13.19, 20.16], [-2.69, 12.62, 20.39], [-0.24, 14.85, 20.52], [-5.53, 9.48, 20.54], [-0.94, 10.79, 20.69], [4.1, 5.81, 20.83], [-1.89, 15.15, 20.86], [1.83, 2.05, 21.36], [-4.17, 10.17, 21.52], [0.83, 6.38, 21.82], [-2.86, 13.83, 21.67], [0.24, 1.53, 21.63], [2.68, 8.19, 21.78], [8.4, 8.57, 21.89], [-3.95, 12.73, 22.65], [-1.33, 13.37, 22.52], [-3.98, 11.02, 22.96], [1.38, 7.81, 22.92], [5.36, 6.49, 22.99], [0.03, 2.28, 23.21], [-2.55, 10.29, 23.52], [2.56, 6.54, 23.82], [0.17, 15.68, 24.01], [-4.86, 10.95, 24.37], [-1.34, 12.45, 24.03], [4.22, 6.9, 24.13], [-6.91, 9.04, 23.82], [4.44, 8.58, 24.31], [-0.01, 12.95, 25.03], [-1.33, 10.31, 26.38], [0.59, 15.04, 25.82], [1.22, 2.51, 25.98], [4.56, 6.18, 25.64], [-1.07, 15.77, 26.03], [0.95, 5.71, 26.45], [-1.02, 2.21, 6.6], [1.59, 9.89, 7.49], [4.35, 9.82, 7.54], [-2.92, 5.02, 7.86], [-0.15, 10.32, 7.83], [-6.59, 8.5, 7.69], [-0.46, 8.76, 8.56], [4.28, 12.56, 8.46], [-1.6, 4.63, 8.94], [4.47, 10.85, 8.77], [-7.45, 7.98, 9.19], [-3.51, 6.49, 8.82], [0.09, 11.39, 9.16], [6.08, 10.74, 9.43], [-6.2, 6.63, 9.44], [-0.15, 6.82, 9.78], [3.3, 10.81, 10.05], [-1.33, 3.34, 10.15], [-4.6, 6.78, 10.07], [1.43, 9.05, 10.43], [-4.37, 8.43, 10.41], [-0.05, 4.38, 11.03], [-2.7, 3.91, 11.2], [-0.28, 6.02, 11.28], [2.97, 9.56, 11.3], [-0.95, 2.02, 11.38], [-4.46, 5.79, 11.42], [-1.89, 6.43, 11.64], [1.92, 10.83, 12.11], [4.45, 10.09, 12.22], [0.96, 15.1, 12.33], [-2.95, 5.15, 12.44], [0.28, 10.52, 12.5], [-5.79, 8.3, 12.58], [0.04, 8.86, 12.78], [4.28, 12.78, 13.26], [-1.56, 4.7, 13.47], [4.52, 11.11, 13.56], [-7.19, 7.8, 13.59], [-3.31, 6.54, 13.65], [0.18, 11.54, 13.83], [6.15, 10.83, 13.98], [-6.15, 6.5, 14.38], [-0.18, 7.21, 14.53], [3.31, 10.87, 14.71], [-1.29, 3.48, 14.77], [-4.52, 6.78, 14.8], [1.56, 9.02, 14.89], [-4.28, 8.45, 15.1], [-0.04, 4.53, 15.58], [-2.68, 3.96, 15.79], [-0.28, 6.2, 15.88], [2.95, 9.51, 15.91], [-0.92, 2.11, 15.97], [-4.42, 5.78, 16.15], [-1.91, 6.48, 16.3], [1.91, 10.81, 16.7], [4.42, 10.1, 16.85], [0.92, 15.09, 17.03], [-2.95, 5.18, 17.09], [0.28, 10.53, 17.12], [-5.79, 8.29, 17.21], [0.04, 8.86, 17.42], [4.28, 12.78, 17.9], [-1.56, 4.7, 18.11], [4.52, 11.11, 18.2], [-7.19, 7.8, 18.23], [-3.31, 6.54, 18.28], [0.18, 11.54, 18.47], [6.15, 10.83, 18.62], [-6.15, 6.5, 19.01], [-0.18, 7.21, 19.16], [3.31, 10.87, 19.35], [-1.29, 3.48, 19.41], [-4.52, 6.78, 19.43], [1.56, 9.02, 19.52], [-4.28, 8.45, 19.73], [-0.04, 4.54, 20.23], [-2.69, 3.96, 20.41], [-0.26, 6.21, 20.53], [2.92, 9.5, 20.54], [-0.95, 2.13, 20.64], [-4.45, 5.75, 20.75], [-1.92, 6.49, 20.86], [1.85, 10.75, 21.42], [4.3, 10.1, 21.55], [0.97, 14.94, 21.69], [-2.99, 5.23, 21.65], [0.21, 10.46, 21.86], [-5.75, 8.12, 21.68], [0.05, 8.78, 22.12], [4.28, 12.82, 22.51], [-1.58, 4.75, 22.68], [4.46, 11.16, 22.85], [-7.01, 7.63, 22.86], [-3.25, 6.57, 22.87], [0.0, 11.26, 23.34], [6.12, 10.85, 23.04], [-5.9, 6.45, 23.68], [0.06, 7.28, 24.17], [3.63, 11.03, 24.33], [-1.18, 3.44, 23.68], [-4.29, 6.57, 24.22], [1.77, 9.12, 24.16], [-3.96, 7.98, 25.06], [0.27, 4.48, 24.21], [-1.73, 3.16, 25.24], [-0.05, 5.89, 25.09], [3.09, 9.45, 25.34], [-4.13, 5.19, 25.14], [-1.58, 5.94, 25.8], [1.23, 16.69, 26.31], [-2.68, 9.7, 38.26], [-5.47, 8.78, 38.24], [-2.39, 12.7, 37.6], [-4.5, 10.58, 36.67], [-3.65, 7.9, 36.68], [-1.55, 10.1, 35.78], [2.27, 2.74, 34.88], [-3.64, 12.29, 34.88], [-4.08, 9.24, 33.98], [-1.11, 8.81, 33.07], [-1.96, 11.41, 33.07], [-4.93, 11.84, 32.18], [-2.81, 9.69, 31.29], [-5.36, 8.74, 31.22], [-2.41, 12.83, 30.35], [-4.46, 10.52, 29.49], [-3.63, 8.01, 29.41], [-1.58, 10.08, 28.5], [2.31, 2.79, 27.92], [-3.56, 12.31, 27.84], [-3.3, 9.9, 25.51], [0.71, 16.63, 38.26], [6.4, 7.05, 38.24], [1.0, 2.32, 37.6], [7.37, 8.85, 36.67], [-0.26, 14.82, 36.68], [-6.63, 8.37, 35.78], [5.66, 9.66, 34.88], [-0.25, 1.9, 34.88], [-0.69, 16.16, 33.98], [-6.19, 7.08, 33.07], [-7.05, 9.67, 33.07], [6.94, 10.11, 32.18], [0.63, 16.67, 31.17], [6.49, 7.07, 31.21], [0.98, 2.3, 30.38], [7.32, 8.89, 29.48], [-0.22, 14.82, 29.53], [-6.73, 8.38, 28.3], [5.46, 9.78, 27.77], [-0.27, 1.99, 27.79], [8.29, 8.97, 25.0], [-0.99, 4.51, 38.26], [4.7, 12.24, 38.24], [-0.69, 7.51, 37.6], [-2.8, 5.39, 36.67], [-1.95, 2.71, 36.68], [0.15, 4.91, 35.78], [-4.51, 6.2, 34.88], [-1.95, 7.09, 34.88], [-2.39, 4.04, 33.98], [0.59, 3.61, 33.07], [-0.26, 6.21, 33.07], [-3.23, 6.65, 32.18], [-1.1, 4.5, 31.24], [4.77, 12.22, 31.25], [-0.73, 7.52, 30.34], [-2.86, 5.32, 29.52], [-2.04, 2.84, 29.42], [0.12, 4.94, 28.55], [-4.71, 6.09, 27.93], [-2.01, 7.02, 27.77], [-2.86, 4.37, 26.55], [2.4, 11.43, 38.26], [-0.38, 10.51, 38.24], [2.7, 14.43, 37.6], [0.59, 12.31, 36.67], [1.44, 9.63, 36.68], [3.54, 11.83, 35.78], [-1.12, 13.12, 34.88], [1.44, 14.02, 34.88], [1.0, 10.97, 33.98], [3.98, 10.54, 33.07], [3.13, 13.14, 33.07], [0.16, 13.57, 32.18], [2.31, 11.33, 31.29], [-0.32, 10.5, 31.23], [2.68, 14.45, 30.39], [0.56, 12.26, 29.58], [1.39, 9.65, 29.46], [3.34, 11.69, 28.69], [-1.23, 13.06, 27.88], [1.46, 13.77, 27.74], [0.51, 11.3, 26.25], [4.1, 6.24, 38.26], [1.31, 5.32, 38.24], [4.39, 9.24, 37.6], [2.28, 7.12, 36.67], [3.13, 4.44, 36.68], [5.24, 6.64, 35.78], [0.57, 7.93, 34.88], [3.14, 8.83, 34.88], [2.7, 5.77, 33.98], [-2.8, 14.0, 33.07], [4.82, 7.94, 33.07], [1.85, 8.38, 32.18], [4.0, 6.31, 31.23], [1.34, 5.38, 31.2], [4.44, 9.04, 30.25], [2.29, 7.09, 29.42], [3.18, 4.51, 29.59], [6.07, 6.96, 27.55], [0.37, 7.96, 27.86], [3.04, 8.81, 27.55], [2.99, 5.68, 26.99]], "largest_force_eV_per_A": 0.217}, "notes_on_the_results": {"warnings": ["As₂O₅'s bare levels, and so the dipole, are those of its partly filled plane, and may be far from a real surface's. So may the line-up, where the crystals hardly bond.", "The Fermi level has reached r²SCAN's own conduction band, whose carriers hold it back, so the barriers are less sure. The edges are read just behind the relaxed atoms.", "The joined cell has rearranged, moving an atom of O in As₂O₅ by 3.0 Å and an atom of Lu in LuIr₂ by 2.4 Å, and another search could end elsewhere.", "The crystals have begun to react or mix, and the values include that. These atoms have lost at least half of their shortest bonds to their own crystal, and are bonded to the other: 6 O of As₂O₅ (from As to Lu), 1 As of As₂O₅ (from O to Ir) and 2 Lu of LuIr₂ (from Ir to O).", "Relaxation hadn't settled in the joined cell (0.22 eV/Å)."]}, "run_times": ["structure search with the learned potential PET-MAD and D3 (329 atoms): 3,227 s on 16 vCPUs (AMD EPYC).", "r²SCAN+rVV10 potentials and edges of a bulk crystal in our DFT code (28 atoms): 23 s on 16 vCPUs (Intel Xeon).", "HSE06 band edges of a bulk crystal in our DFT code (28 atoms): 14 s on 60 vCPUs (AMD EPYC).", "r²SCAN+rVV10 relaxation of a slab in our DFT code, 9 runs (329 atoms): 3,869 to 13,073 s each on 60 vCPUs (AMD EPYC, Intel Xeon).", "r²SCAN+rVV10 single point of a slab in our DFT code, 3 runs (329 atoms): 992 to 2,137 s each on 60 vCPUs (AMD EPYC, Intel Xeon).", "r²SCAN+rVV10 relaxation of a slab in our DFT code (224 atoms): 576 s on 16 vCPUs (AMD EPYC).", "r²SCAN+rVV10 single point of a slab in our DFT code (224 atoms): 119 s on 16 vCPUs (AMD EPYC).", "r²SCAN+rVV10 relaxation of a slab in our DFT code, 3 runs (105 atoms): 1,071 to 2,444 s each on 16 vCPUs (AMD EPYC).", "r²SCAN+rVV10 single point of a slab in our DFT code, 3 runs (105 atoms): 292 to 361 s each on 16 vCPUs (AMD EPYC, Intel Xeon)."]}